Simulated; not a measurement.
{"property": "segregation of a dopant, solute or vacancy to a planar fault", "host": "Os", "host_structure": "hcp", "fault": "I2 stacking fault on (0 0 0 1)", "guest": "interstitial H", "series": ["Interstitials at the I2 stacking fault on (0 0 0 1) in hcp Os"], "definition": "A segregation energy is that of the cell with the guest at a site, less that with it at the reference, 10.8 Å from the fault's middle. A negative one means that the fault binds the guest.", "method": "r²SCAN, with plane waves and PAW, in a fixed periodic cell of 144 sites, in which the faults lie 26 Å apart and the guest 9.5 Å from its images. The learned potential PET-MAD, which knows no charge, relaxed 13 starts, in the empty spheres near the fault and far from it. r²SCAN relaxed every atom from 6 starts, among them the potential's lowest forms, keeping each start's symmetry. The plane waves faded out smoothly about a cutoff of 540 eV, with Gaussian smearing of 0.2 eV, and energies are taken to zero width. It was relaxed on 4×4×1 k-points, and its energy is on 7×7×2. The DFT code's search for lower electronic states ran on each final structure, on the coarser mesh, and included magnetic ones. PBEsol and RPBE repeated the main sites as single points on r²SCAN's structures, at 480 and 480 eV. The structures were scaled by 0.997 for PBEsol and 1.010 for RPBE, which brings the pure host to that functional's own volume. There is no spin–orbit coupling, and no vibration or temperature. Neighbours are listed out to 3.26 Å, or to 1.22 times the nearest one's distance if that is more.", "known_errors": "These segregation energies haven't been checked against measurements. Wider or longer cells, or denser k-meshes, moved the energies of ten substitutional solutes in nonmagnetic elemental metals by 0.005 eV (5%) on average, and at most by 0.02. Larger cells weren't tried in compounds. A search with three times the starts and no symmetry changed one of 13 cases drawn at random, none of them an interstitial, by over 0.01 eV. That was Ni in TiN, by 0.06, which can leave its site in several directions. A metal's expansion is an estimate, corrected by the finer mesh's stress and a guessed stiffness, and can differ by 0.05 Å from its relaxed structure's.", "segregation_energy_on_the_lowest_site_found_in_the_fault's_own_layers_eV": {"r2SCAN": -0.235, "PBEsol": -0.228, "RPBE": -0.217}, "agreement": "The methods agree on the sign. They span 0.018, or 8% of their mean size.", "sites": [{"height_ang": 0.0, "segregation_energy_eV": {"r2SCAN": -0.235, "PBEsol": -0.228, "RPBE": -0.217}, "r2SCAN": {"neighbours_ang": "2 Os at 1.987, 4 Os at 1.993", "bader_charge_e": -0.16, "segregation_on_the_coarser_mesh_eV": -0.248}}, {"height_ang": 0.56, "segregation_energy_eV": {"r2SCAN": -0.051}, "r2SCAN": {"neighbours_ang": "1 Os at 1.796, 3 Os at 1.807, 2 Os at 3.158, 1 Os at 3.163, 5 Os at 3.206, 2 Os at 3.213, 2 Os at 3.219", "bader_charge_e": -0.33, "segregation_on_the_coarser_mesh_eV": -0.077}}, {"height_ang": 2.05, "segregation_energy_eV": {"r2SCAN": -0.098}, "r2SCAN": {"neighbours_ang": "3 Os at 1.904, 2 Os at 2.037, 1 Os at 2.043, 1 Os at 3.197", "bader_charge_e": -0.17, "segregation_on_the_coarser_mesh_eV": -0.109}}, {"height_ang": 4.36, "segregation_energy_eV": {"r2SCAN": 0.042}, "r2SCAN": {"neighbours_ang": "4 Os at 1.948, 2 Os at 1.952", "bader_charge_e": -0.19, "segregation_on_the_coarser_mesh_eV": 0.049}}, {"height_ang": 10.83, "role": "the reference", "stands_at_eV": 0.0, "r2SCAN": {"neighbours_ang": "3 Os at 1.951, 3 Os at 1.956", "bader_charge_e": -0.19}}, {"height_ang": 11.4, "segregation_energy_eV": {"r2SCAN": 0.5}, "r2SCAN": {"neighbours_ang": "1 Os at 1.738, 3 Os at 1.758, 1 Os at 2.670, 3 Os at 3.199, 6 Os at 3.203", "bader_charge_e": -0.3, "segregation_on_the_coarser_mesh_eV": 0.495}}], "relaxation_volume_at_the_reference_from_the_cell's_pressure_r2SCAN_ang3": 2.1, "clean_fault_r2SCAN": {"energy_mJ_per_m2": 810, "expansion_along_the_normal_ang": 0.08, "volume_for_each_site_ang3": 14.06}, "perfect_crystal_r2SCAN": {"space_group": "P6_3/mmc (194)", "unstrained_cell_to_which_the_indices_refer": {"a_ang": 2.738, "b_ang": 2.738, "c_ang": 4.318, "alpha": 90.0, "beta": 90.0, "gamma": 120.0}, "bulk_modulus_at_fixed_shape_and_sites_GPa": 427}, "structures_r2SCAN": {"about": "The atoms are those nearest the guest, in Å from it, with z along the fault's normal.", "cell_ang": [[8.214, -4.743, 0.0], [0.0, 9.485, 0.0], [-1.369, -0.79, 25.987]], "at_a_height_of_0.0_ang": ["H 0.000 0.000 0.000", "Os 1.404 0.810 -1.150", "Os -1.404 -0.810 1.150", "Os -0.006 -1.627 -1.151", "Os 1.412 -0.809 1.151", "Os -1.412 0.809 -1.151", "Os 0.006 1.627 1.151", "Os 0.001 0.001 -3.296", "Os -0.001 -0.001 3.296", "Os 0.004 -3.167 1.132", "Os 2.741 -1.587 -1.132", "Os -2.741 1.587 1.132", "Os -0.004 3.167 -1.132", "Os 2.748 1.587 1.132", "Os -2.748 -1.587 -1.132", "Os 1.369 2.375 -3.294", "Os 1.372 2.372 3.294", "Os 2.742 -0.002 -3.294", "Os 2.740 0.002 3.294", "Os -1.372 -2.372 -3.294", "Os -1.369 -2.375 3.294", "Os 1.374 -2.372 -3.293", "Os 1.367 -2.375 3.293", "Os -2.740 -0.002 -3.294", "Os -2.742 0.002 3.294", "Os -1.367 2.375 -3.293", "Os -1.374 2.372 3.293", "Os 2.734 3.152 -1.128", "Os -4.097 -0.792 1.128", "Os 4.097 0.792 -1.128"], "at_the_reference": ["H 0.000 0.000 0.000", "Os 0.001 -1.615 -1.095", "Os -1.398 0.808 -1.095", "Os 1.400 0.808 -1.094", "Os -1.399 -0.808 1.103", "Os 0.000 1.616 1.103", "Os 1.399 -0.807 1.103", "Os -2.744 -1.584 -1.079", "Os 2.746 -1.584 -1.079", "Os 0.001 3.170 -1.079", "Os 0.000 -3.170 1.088", "Os -2.745 1.585 1.088", "Os 2.746 1.585 1.088", "Os -1.372 -0.792 -3.240", "Os 0.001 1.585 -3.240", "Os 1.373 -0.792 -3.240", "Os -1.372 0.792 3.248", "Os 0.000 -1.584 3.248", "Os 1.373 0.793 3.248", "Os 1.368 -3.952 -1.074", "Os -2.738 3.161 -1.074", "Os 2.740 3.161 -1.074", "Os 4.108 0.793 -1.074", "Os -2.739 -3.160 1.083", "Os -1.367 3.952 1.083", "Os 2.739 -3.160 1.083", "Os -4.106 -0.792 1.083", "Os 0.001 -3.165 -3.242", "Os -2.741 1.583 -3.242", "Os 2.742 1.583 -3.242"]}, "run_times": ["r²SCAN relaxation of the perfect crystal, in the DFT code (2 atoms): 24 s on 8 vCPUs (AMD EPYC).", "r²SCAN relaxation of a fault, with single points of it and of the perfect crystal, in the DFT code (12 atoms): 602 s on 16 vCPUs (AMD EPYC 9755).", "a search of a guest's sites and forms on the learned potential PET-MAD (144 atoms): 66 s on 16 vCPUs (AMD EPYC).", "r²SCAN runs of the wide cell without a guest, in the DFT code, 2 runs (144 atoms): 214 to 1,464 s each on 16 vCPUs (AMD EPYC 9755, Intel Xeon 6975P-C).", "r²SCAN relaxation and single point of a guest at one site, in the DFT code, 6 runs (145 atoms): 2,575 to 6,176 s each on 16 vCPUs (AMD EPYC, AMD EPYC 9755, Intel Xeon, Intel Xeon 6975P-C).", "PBEsol search for the perfect crystal's volume, in the DFT code (2 atoms): 12 s on 8 vCPUs (AMD EPYC).", "PBEsol single points on r²SCAN's structures, in the DFT code, 2 runs (145 atoms): 1,687 to 2,747 s each on 16 vCPUs (Intel Xeon).", "RPBE search for the perfect crystal's volume, in the DFT code (2 atoms): 15 s on 8 vCPUs (AMD EPYC).", "RPBE single points on r²SCAN's structures, in the DFT code, 2 runs (145 atoms): 1,690 to 2,228 s each on 16 vCPUs (AMD EPYC 9755, Intel Xeon)."]}